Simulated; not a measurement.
{"series": "OH replaced by X (5.1 per nm², or 1 for each (1×1) cell of the unreconstructed face), on hydroxylated α-Al₂O₃(0001), with 15.3 bridging OH per nm²", "what_changes": "the halogen X", "about": "These values are gathered from the members' own records, and the series may have further members that aren't given here. A pair of members is compared in the methods that have both. The methods disagree on it if two put it in opposite orders, each by more than any stated margin, and it's otherwise too close to tell if one is within that margin. Signs are counted likewise. A percentage is null where the mean size is within the margin. Agreement between methods doesn't show that they're right.", "quantities": [{"quantity": "the mean energy of OH(surface) + HX(g) → X(surface) + H₂O(g), in eV", "methods_and_checks": ["r²SCAN+rVV10, on the lowest structures that a search on learned potentials and DFT's relaxations found. A mean or a change counts from the starting surface. RPBE, rev-vdW-DF2 and HSE06 are single points on the r²SCAN+rVV10 structures and lattice, and of those only rev-vdW-DF2 has dispersion. The cell keeps the untreated lattice, so a modified layer can be strained. Energies have no zero-point, thermal or spin–orbit terms, and none is a barrier. These values haven't been checked against measurements."], "members": [{"member": "F", "note": "The added atoms lie on the surface, and break none of its back bonds.", "r²SCAN+rVV10": -0.7, "RPBE": -0.79, "rev-vdW-DF2": -0.66, "HSE06": -0.72}, {"member": "Cl", "note": "Back bonds broken in the cell, besides those of the atoms that were exchanged: 6. Added atoms that lie beneath a neighbour: 0. Atoms other than H, N, O, S and halogens that lie over 1.2 Å from the starting places that they best match: 2 Al (up to 3.4 Å; 2 lifted by over 1.5 Å, and at most 2.8). New bonds among the surface's own atoms: 2 Al–O. New bonds to the starting surface's terminal groups aren't counted, though those can take part.", "r²SCAN+rVV10": 0.37, "RPBE": 0.02, "rev-vdW-DF2": 0.27, "HSE06": 0.24}, {"member": "Br", "note": "Back bonds broken in the cell, besides those of the atoms that were exchanged: 6. Added atoms that lie beneath a neighbour: 0. Atoms other than H, N, O, S and halogens that lie over 1.2 Å from the starting places that they best match: 2 Al (up to 3.4 Å; 2 lifted by over 1.5 Å, and at most 2.9). New bonds among the surface's own atoms: 2 Al–O. New bonds to the starting surface's terminal groups aren't counted, though those can take part.", "r²SCAN+rVV10": 0.44, "RPBE": 0.13, "rev-vdW-DF2": 0.34, "HSE06": 0.32}], "agreement": {"margin": 0.03, "all methods": {"on_each_member's_sign": {"agree": 2, "disagree": 0, "too_close_to_tell": 1}, "on_each_pair's_order": {"agree": 3, "disagree": 0}}, "RPBE against r²SCAN+rVV10": {"on_each_member's_sign": {"agree": 2, "disagree": 0, "too_close_to_tell": 1}, "on_each_pair's_order": {"agree": 3, "disagree": 0}, "mean_difference": -0.25, "mean_absolute_difference_as_percent_of_the_mean_size": 49.7, "mean_absolute_difference_in_changes_between_members_as_percent_of_their_mean_size": 22.8}, "rev-vdW-DF2 against r²SCAN+rVV10": {"on_each_member's_sign": {"agree": 3, "disagree": 0}, "on_each_pair's_order": {"agree": 3, "disagree": 0}, "mean_difference": -0.0533, "mean_absolute_difference_as_percent_of_the_mean_size": 15.9, "mean_absolute_difference_in_changes_between_members_as_percent_of_their_mean_size": 12.3}, "HSE06 against r²SCAN+rVV10": {"on_each_member's_sign": {"agree": 3, "disagree": 0}, "on_each_pair's_order": {"agree": 3, "disagree": 0}, "mean_difference": -0.09, "mean_absolute_difference_as_percent_of_the_mean_size": 17.9, "mean_absolute_difference_in_changes_between_members_as_percent_of_their_mean_size": 9.6}}}, {"quantity": "the rise of the vacuum level over the slab's inside, in eV", "methods_and_checks": [{"for": ["F"], "about": "r²SCAN+rVV10, on the lowest structures that a search on learned potentials and DFT's relaxations found. A mean or a change counts from the starting surface. RPBE, rev-vdW-DF2 and HSE06 are single points on the r²SCAN+rVV10 structures and lattice, and of those only rev-vdW-DF2 has dispersion. The cell keeps the untreated lattice, so a modified layer can be strained. Energies have no zero-point, thermal or spin–orbit terms, and none is a barrier. These values haven't been checked against measurements."}, {"for": ["Cl", "Br"], "about": "r²SCAN+rVV10, on the lowest structures that a search on learned potentials and DFT's relaxations found. A mean or a change counts from the starting surface. RPBE, rev-vdW-DF2 and HSE06 are single points on the r²SCAN+rVV10 structures and lattice, and of those only rev-vdW-DF2 has dispersion. The cell keeps the untreated lattice, so a modified layer can be strained. Energies have no zero-point, thermal or spin–orbit terms, and none is a barrier. These values haven't been checked against measurements. A rebuilt layer's shift of levels depends on the structure that its search ended in, which all the methods share. In 76 such layers a second search moved it by a mean 22% (0.24 eV) in r²SCAN+rVV10, and by up to 2 eV, with a change of sign. It moved 78 plain overlayers' shifts by a mean 4%, and seven of those by 0.05 to 0.5 eV."}], "members": [{"member": "F", "r²SCAN+rVV10": 1.15, "RPBE": 1.1, "rev-vdW-DF2": 1.1, "HSE06": 1.2}, {"member": "Cl", "r²SCAN+rVV10": 2.63, "RPBE": 2.58, "rev-vdW-DF2": 2.54, "HSE06": 2.69}, {"member": "Br", "r²SCAN+rVV10": 2.79, "RPBE": 2.72, "rev-vdW-DF2": 2.66, "HSE06": 2.84}], "agreement": {"margin": 0.03, "all methods": {"on_each_member's_sign": {"agree": 3, "disagree": 0}, "on_each_pair's_order": {"agree": 3, "disagree": 0}}, "RPBE against r²SCAN+rVV10": {"on_each_member's_sign": {"agree": 3, "disagree": 0}, "on_each_pair's_order": {"agree": 3, "disagree": 0}, "mean_difference": -0.0567, "mean_absolute_difference_as_percent_of_the_mean_size": 2.6, "mean_absolute_difference_in_changes_between_members_as_percent_of_their_mean_size": 1.2}, "rev-vdW-DF2 against r²SCAN+rVV10": {"on_each_member's_sign": {"agree": 3, "disagree": 0}, "on_each_pair's_order": {"agree": 3, "disagree": 0}, "mean_difference": -0.09, "mean_absolute_difference_as_percent_of_the_mean_size": 4.1, "mean_absolute_difference_in_changes_between_members_as_percent_of_their_mean_size": 4.9}, "HSE06 against r²SCAN+rVV10": {"on_each_member's_sign": {"agree": 3, "disagree": 0}, "on_each_pair's_order": {"agree": 3, "disagree": 0}, "mean_difference": 0.0533, "mean_absolute_difference_as_percent_of_the_mean_size": 2.4, "mean_absolute_difference_in_changes_between_members_as_percent_of_their_mean_size": 0.6}}}, {"quantity": "the energy to take off AlX₃(g), in eV", "methods_and_checks": ["r²SCAN+rVV10. Each value is one local removal from the lowest structure that a search found, with ligands from within 5 Å. What stays behind was only relaxed, so a value is an upper bound, and can jump by several eV between members with the atom that was within reach and how well its hole heals. All the methods share those structures, so their agreement doesn't make such a jump a trend in etching. None has been checked against a measurement. RPBE, rev-vdW-DF2 and HSE06 are single points on the r²SCAN+rVV10 structures and lattice, and of those only rev-vdW-DF2 has dispersion. The cell keeps the untreated lattice, so a modified layer can be strained. Energies have no zero-point, thermal or spin–orbit terms, and none is a barrier."], "members": [{"member": "F", "note": "Bonds cut: 5 Al–O and 5 Al–F. It had 1 of its 3 ligands, and took 2 from other atoms.", "r²SCAN+rVV10": 5.45, "RPBE": 2.85, "rev-vdW-DF2": 4.61, "HSE06": 4.34}, {"member": "Cl", "note": "Bonds cut: 1 Al–O. It had 3 of its 3 ligands already.", "r²SCAN+rVV10": 2.83, "RPBE": 1.4, "rev-vdW-DF2": 2.54, "HSE06": 2.08}, {"member": "Br", "note": "Bonds cut: 1 Al–O. It had 3 of its 3 ligands already.", "r²SCAN+rVV10": 2.62, "RPBE": 0.97, "rev-vdW-DF2": 2.3, "HSE06": 1.75}], "agreement": {"margin": 0.03, "all methods": {"on_each_member's_sign": {"agree": 3, "disagree": 0}, "on_each_pair's_order": {"agree": 3, "disagree": 0}}, "RPBE against r²SCAN+rVV10": {"on_each_member's_sign": {"agree": 3, "disagree": 0}, "on_each_pair's_order": {"agree": 3, "disagree": 0}, "mean_difference": -1.89, "mean_absolute_difference_as_percent_of_the_mean_size": 52.1, "mean_absolute_difference_in_changes_between_members_as_percent_of_their_mean_size": 41.3}, "rev-vdW-DF2 against r²SCAN+rVV10": {"on_each_member's_sign": {"agree": 3, "disagree": 0}, "on_each_pair's_order": {"agree": 3, "disagree": 0}, "mean_difference": -0.483, "mean_absolute_difference_as_percent_of_the_mean_size": 13.3, "mean_absolute_difference_in_changes_between_members_as_percent_of_their_mean_size": 19.4}, "HSE06 against r²SCAN+rVV10": {"on_each_member's_sign": {"agree": 3, "disagree": 0}, "on_each_pair's_order": {"agree": 3, "disagree": 0}, "mean_difference": -0.91, "mean_absolute_difference_as_percent_of_the_mean_size": 25.0, "mean_absolute_difference_in_changes_between_members_as_percent_of_their_mean_size": 12.7}}}]}